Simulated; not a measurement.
{"formula": "Fr4PtO4", "space_group": "I4/m", "property": "plasma frequency and Fermi velocity", "method": {"name": "r²SCAN+rVV10", "program": "The DFT code and BoltzTraP2 26.3.1", "known_error": "In our tests on 28 metals, its plasma frequencies missed the measured ones by 13% in the median and were mostly too high, most of all in the magnets Fe and FeSn, at 1.7 and 2.6 times the measured."}, "notes": ["BoltzTraP2 interpolated the bands from 352 irreducible k-points. The sums over the Fermi surface are at 300 K, without spin–orbit coupling. The plasma frequency is Drude's, unscreened. All electrons are taken to have one mean free path λ, which isn't calculated. Correlations that make electrons heavier are left out.", "These are the figures of the magnetic order that is given, and can change much with that order.", "The remaining notes are on the crystal's structure and ground state.", "Nearly all the compounds of Fr from which the hull is built are copies of like elements' compounds, so a missing competing phase is likelier than usual.", "Without a U, r²SCAN+rVV10 can turn an insulating oxide or halide with moments into a metal.", "The magnetic orders were compared without spin–orbit coupling, which is strong on Pt, and can change which is lowest.", "r²SCAN+rVV10 can give a metal moments that are too large, or that the real one lacks, and can choose the wrong order."], "caution": "Some of these results are doubtful; see the notes after them.", "values": {"plasma_frequency_eV": 1.17, "rms_fermi_velocity_1e5_m_per_s": 1.97, "resistivity_times_mean_free_path_1e-16_ohm_m2": 70.9, "lowest_plasma_frequency_eV": 0.45, "highest_plasma_frequency_eV": 1.92, "resistivity_times_mean_free_path_along_best_axis_1e-16_ohm_m2": 26.3, "resistivity_times_mean_free_path_along_worst_axis_1e-16_ohm_m2": 468, "spin_polarisation_of_current_percent": -100}, "structure": {"cell": {"a": 8.778, "c": 5.918}, "sites": [["Fr", "8h", 0.2031, 0.3963, 0], ["Pt", "2a", 0, 0, 0], ["O", "8h", 0.068, 0.789, 0]], "relaxed_in": "r²SCAN+rVV10", "starting_structure": "a guess, made by putting other elements into another crystal's structure, with its cell estimated from like compounds, by learned potentials and a fit to DFT's volumes"}, "ground_state": {"method": "r²SCAN+rVV10", "program": "dft", "energy_above_hull_meV_per_atom": 0, "magnetic_order": "ferromagnetic", "kind_of_order_is_decided_in_this_method": false}, "notes_on_the_results": {"notes": ["The plasma frequency is 0.45 eV in the ab plane and 1.92 along c, with a root mean square of 1.17.", "The resistivity times λ is 468 × 10⁻¹⁶ Ω m² in the ab plane and 26.3 along c, with a harmonic mean of 70.9.", "The mean plasma frequency is 0.00 eV for the majority spin and 1.17 eV for the minority spin, which add in squares. In these sums the two spins have 0.00 and 0.34 states per eV and atom. With one relaxation time, the current's spin polarisation is 100%, in favour of the minority spin.", "Its free electrons move almost only along one direction. Such a metal often opens a gap by a Peierls distortion, which needs a larger cell or less symmetry than the relaxation allows.", "The remaining notes are on the crystal's structure and ground state.", "The magnetic order is undecided, since the lowest states are too close to rank with confidence.", "The Pt ions lie on a symmetry axis and, by a rough count from the net moment, may have their d level partly filled. Uniform strains that split it led to no clearly lower state, but no run started from a Jahn–Teller distortion that alternates from ion to ion. So r²SCAN+rVV10 could have missed a gap that needs such a distortion, or an order of the orbitals or charges.", "Spin–orbit coupling takes the ground state's density of states at the Fermi level from 0.36 to 0.44 per eV per atom."]}, "run_times": {"this_property": ["r²SCAN+rVV10 single point with band energies, 5 runs (9 atoms, 384 k-points, spin-polarised): from 24 s (bands at 50 k-points) to 2.7 min (bands at 352 k-points) on 16 vCPUs, summing to 6.3 min.", "BoltzTraP2, band interpolation and Boltzmann transport, 3 runs (9 atoms, 4 bands): from 2 s (50 irreducible k-points) to 3 s (352 irreducible k-points) on 4 vCPUs (AMD EPYC), summing to 7 s.", "Together these used 1.7 vCPU-hours."]}}